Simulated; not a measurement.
{"material": "P6₃/mmc MoSe₂(0001) on I4/mmm Ca₄Sb₂O(001)", "family": "junctions of semiconductors and insulators", "design": {"substrate": "Ca4Sb2O", "film": "MoSe2", "fit": 1}, "method": "One abrupt interface between two stoichiometric slabs in vacuum, at 0 K, with the film strained to the substrate. Indices are on the axes of each space group's standard setting. Each crystal was relaxed beforehand in r²SCAN+rVV10 in VASP. The learned potential PET-MAD ranked its faces and endings, and with D3 chose the arrangement, and but for magnetic metals and some other magnets set the film's thinning and inner displacements and each slab's far face, which DFT holds as they are. r²SCAN+rVV10 in our DFT code (PAW, 480 eV, dipole correction) relaxed up to 6 Å on each side of the interface, and the same atoms of each slab alone, for up to three pairs of endings. The values are those of the pair with the highest work of separation less the cost of its two cuts, which is the potential's less what the bare slabs gain in DFT. Band edges are those of the unstrained bulk crystals in HSE06, plus any spin–orbit shift from r²SCAN in VASP, lined up by the atoms' potentials in each slab's middle, and followed to the interface along any field there.", "check_against_measurements": {"summary": "The valence offsets were compared with published measurements on 103 pairs, whatever face was measured, and the conduction offsets on 40, many of them derived from measured gaps. They were 0.91 and 0.93 eV off (root mean square). Half of the valence offsets were within 0.38 eV, but 19 missed by over 1 eV, and the worst by 3.9 eV. Sorted afterwards, those with a face that is said to be made neutral by a partly filled plane, or with a warning of a field, did no better than predicting no change, and those with a gap of over 6 eV were about 1.2 eV off. The work and the dipole are unchecked. About a fifth of the library was added after this comparison: most of its magnets, ordered alloys and semimetals, every crystal of over 24 atoms, and those with Pr, Nd or a noble gas.", "properties": {"valence offset": {"bar": "missed, with a mean error in a change of 0.92 eV, against a bar of 0.35 and 1.76 for predicting no change", "least_change_taken_as_resolved": "0.95 eV"}, "conduction offset": {"bar": "missed, with a mean error in a change of 0.70 eV, against a bar of 0.35 and 1.42 for predicting no change", "least_change_taken_as_resolved": "0.95 eV"}}}, "known_limit": "Our DFT code often warns that a k-mesh, which is shifted off Γ, lacks the crystal's symmetry. For 107 bulk crystals with that warning, the HSE06 gaps were within 0.1 eV of VASP's. Its effect on the slabs is untested.", "warnings": ["Nothing tests how far the two crystals would react in time, or whether this interface could be grown. Other faces, endings or oxygen contents can give very different values."], "substrate": {"formula": "Ca4Sb2O", "space_group": "I4/mmm", "lattice_lengths_A": [4.679, 4.679, 16.253], "face": "(001)", "cells_in_the_ending": 1, "outer_planes_before_relaxing": "Ca, Sb at 0.4 Å, Ca₂O at 2.7 Å", "on_the_relaxed_bare_face": "each element's outermost atom lies at a depth of 0.0 Å for Ca, 0.2 Å for Sb and 2.5 Å for O", "hse06_gap_eV": 1.36, "r2scan_rvv10_gap_without_spin_orbit_coupling_eV": 1.24, "spin_orbit_coupling_included": true, "bare_ionisation_energy_eV": 4.02, "bare_electron_affinity_eV": 2.66}, "film": {"formula": "MoSe2", "space_group": "P6_3/mmc", "lattice_lengths_A": [3.31, 3.31, 13.126], "face": "(0001)", "cells_in_the_ending": 1, "outer_planes_before_relaxing": "Se, Mo at 1.7 Å", "on_the_relaxed_bare_face": "each element's outermost atom lies at a depth of 0.0 Å for Se and 1.7 Å for Mo", "note": "The lattice lengths are the unstrained crystal's, and the bare levels the strained film's.", "hse06_gap_eV": 1.4, "r2scan_rvv10_gap_without_spin_orbit_coupling_eV": 1.0, "spin_orbit_coupling_included": true, "bare_ionisation_energy_eV": 5.3, "bare_electron_affinity_eV": 3.9}, "fit": "12 cells of MoSe₂(0001) on 5 of Ca₄Sb₂O(001), with [11-20] along [1-10], in 109.5 Å² and 249 atoms; the film is strained by +0.0% and −3.8% in the plane and +1.3% along its normal", "values": {"valence_offset_eV": -0.94, "conduction_offset_eV": -0.9, "work_of_separation_J_per_m2": 0.43, "shortest_distance_across_A": 3.2, "interface_dipole_eV": 0.34, "alignment": "staggered (type II), with the lower conduction edge in MoSe₂ and the higher valence edge in Ca₄Sb₂O"}, "standard_errors": {}, "definitions": {"valence_offset_eV": "The film's valence edge less the substrate's.", "conduction_offset_eV": "The film's conduction edge less the substrate's.", "work_of_separation_J_per_m2": "The energy to part the interface into two relaxed slabs, with the film still strained.", "shortest_distance_across_A": "The shortest distance between an atom of the substrate and one of the film.", "interface_dipole_eV": "How far joining raises the film's levels against the substrate's, from where a common vacuum level puts them."}, "search": ["the learned potential PET-MAD, with D3's dispersion, relaxed 32 placings, and has a work of separation of 0.54 J/m² for this one", "Ca₄Sb₂O ends, before relaxing and in one cell of its face, in Ca, Sb at 0.4 Å, Ca₂O at 2.7 Å", "MoSe₂ ends, before relaxing and in one cell of its face, in Se, Mo at 1.7 Å"], "other_endings": [], "bonding": "shortest distance across 3.20 Å (Se–Ca, the film's atom first); contacts within 1.17 times their covalent radii and 0.7 Å of both atoms' shortest: Se–Ca 6.4 per nm² at 3.20–3.44 Å", "structure": {"cell_A": [[4.679, 4.679, 0.0], [-14.037, 9.358, 0.0], [0.0, 0.0, 61.44]], "symbols": "Ca Sb Ca Ca O Sb Ca Ca Sb Ca Ca O Sb Ca Ca Sb Ca Ca O Sb Ca Ca Sb Ca Ca O Sb Ca Ca Sb Ca Ca O Sb Ca Ca Sb Ca Ca O Sb Ca Ca Sb Ca Ca O Sb Ca Ca Sb Ca Ca O Sb Ca Ca Sb Ca Ca O Sb Ca Ca Sb Ca Ca O Sb Ca Ca Sb Ca Ca O Sb Ca Ca Sb Ca Ca O Sb Ca Ca Sb Ca Ca O Sb Ca Ca Sb Ca Ca O Sb Ca Ca Sb Ca Ca O Sb Ca Se Mo Se Se Mo Se Se Mo Se Se Mo Se Se Mo Se Se Mo Se Se Mo Se Se Mo Se Se Mo Se Se Mo Se Se Mo Se Se Mo Se Se Mo Se Se Mo Se Se Mo Se Se Mo Se Se Mo Se Se Mo Se Se Mo Se Se Mo Se Se Mo Se Se Mo Se Se Mo Se Se Mo Se Se Mo Se Se Mo Se Se Mo Se Se Mo Se Se Mo Se Se Mo Se Se Mo Se Se Mo Se Se Mo Se Se Mo Se Se Mo Se Se Mo Se Se Mo Se Se Mo Se Se Mo Se Se Mo Se Se Mo Se Se Mo Se Se Mo Se Se Mo Se Se Mo Se Se Mo Se Se Mo Se Se Mo Se", "substrate_atoms": 105, "positions_from_the_learned_potential_A": [[-9.36, 9.36, 6.8], [-7.02, 11.7, 7.04], [-11.7, 9.35, 9.33], [-9.36, 7.02, 9.33], [-9.36, 9.36, 9.27], [-7.02, 11.7, 11.6], [-9.36, 9.36, 12.02], [-7.02, 11.7, 14.77], [-9.36, 9.36, 15.19], [-9.36, 7.02, 17.46], [-11.7, 9.36, 17.46], [-7.02, 11.7, 17.46], [-9.36, 9.36, 19.72], [-7.02, 11.7, 20.14], [-9.36, 9.36, 22.9], [-7.02, 11.7, 23.32], [-7.02, 9.37, 25.61], [-9.37, 11.73, 25.59], [-9.37, 9.36, 25.66], [-7.05, 11.72, 27.84], [-9.39, 9.38, 28.21], [-4.68, 4.68, 6.8], [-2.34, 7.02, 7.04], [-2.34, 9.35, 9.33], [0.0, 7.02, 9.33], [-4.68, 4.68, 9.27], [-2.34, 7.02, 11.6], [-4.68, 4.68, 12.02], [-2.34, 7.02, 14.77], [-4.68, 4.68, 15.19], [-0.0, 7.02, 17.46], [-2.34, 9.36, 17.46], [-2.34, 7.02, 17.46], [-4.68, 4.68, 19.72], [-2.34, 7.02, 20.14], [-4.68, 4.68, 22.9], [-2.34, 7.02, 23.32], [-2.31, 4.66, 25.59], [-4.67, 7.02, 25.61], [-4.67, 4.67, 25.65], [-2.31, 6.98, 27.84], [-4.65, 4.65, 28.21], [-4.68, 9.36, 6.8], [-7.02, 7.02, 7.04], [-7.02, 9.35, 9.33], [-4.68, 7.02, 9.33], [-4.68, 9.36, 9.27], [-7.02, 7.02, 11.6], [-4.68, 9.36, 12.02], [-7.02, 7.02, 14.77], [-4.68, 9.36, 15.19], [-4.68, 7.02, 17.46], [-7.02, 9.36, 17.46], [-7.02, 7.02, 17.46], [-4.68, 9.36, 19.72], [-7.02, 7.02, 20.14], [-4.68, 9.36, 22.9], [-7.02, 7.02, 23.32], [-2.34, 9.35, 25.61], [-9.36, 7.02, 25.62], [-4.68, 9.36, 25.6], [-7.01, 7.02, 27.85], [-4.68, 9.36, 28.32], [-9.36, 14.04, 6.8], [2.34, 2.34, 7.04], [2.34, 4.68, 9.33], [-9.36, 11.7, 9.33], [-9.36, 14.04, 9.27], [2.34, 2.34, 11.6], [-9.36, 14.04, 12.02], [2.34, 2.34, 14.77], [-9.36, 14.04, 15.19], [-9.36, 11.7, 17.46], [2.34, 4.68, 17.46], [2.34, 2.34, 17.46], [-9.36, 14.04, 19.72], [2.34, 2.34, 20.14], [-14.04, 9.36, 22.9], [-11.7, 11.7, 23.32], [-11.73, 9.37, 25.59], [0.01, 2.34, 25.57], [-0.01, 0.01, 25.36], [2.3, 2.37, 27.83], [-0.01, 0.02, 28.54], [0.0, 4.68, 6.8], [-2.34, 2.34, 7.04], [-2.34, 4.68, 9.33], [0.0, 2.34, 9.33], [-0.0, 4.68, 9.27], [-2.34, 2.34, 11.6], [-0.0, 4.68, 12.02], [-2.34, 2.34, 14.77], [-0.0, 4.68, 15.19], [-0.0, 2.34, 17.46], [-2.34, 4.68, 17.46], [-2.34, 2.34, 17.46], [-0.0, 4.68, 19.72], [-2.34, 2.34, 20.14], [0.0, 4.68, 22.9], [-2.34, 2.34, 23.32], [2.34, 4.68, 25.58], [0.01, 6.98, 25.59], [0.01, 4.67, 25.35], [-2.31, 2.32, 27.84], [0.01, 4.66, 28.55], [-5.03, 10.46, 54.64], [-5.56, 8.65, 52.96], [-5.03, 10.45, 51.29], [-5.54, 8.62, 47.99], [-5.01, 10.42, 46.31], [-5.54, 8.62, 44.63], [-5.02, 10.44, 41.36], [-5.55, 8.64, 39.68], [-5.02, 10.44, 38.0], [-5.52, 8.6, 34.75], [-4.99, 10.42, 33.1], [-5.52, 8.64, 31.4], [-7.37, 8.12, 54.64], [-7.9, 6.31, 52.96], [-7.37, 8.12, 51.29], [-7.87, 6.28, 47.99], [-7.35, 8.09, 46.31], [-7.87, 6.28, 44.63], [-7.36, 8.11, 41.36], [-7.89, 6.3, 39.68], [-7.36, 8.11, 38.0], [-7.85, 6.28, 34.75], [-7.33, 8.08, 33.06], [-7.88, 6.26, 31.41], [-6.59, 5.0, 54.64], [-2.44, 7.87, 52.96], [-6.59, 5.0, 51.29], [-2.42, 7.84, 47.99], [-6.57, 4.97, 46.31], [-2.42, 7.84, 44.63], [-6.58, 4.99, 41.36], [-2.43, 7.86, 39.68], [-6.58, 4.99, 38.0], [-2.39, 7.82, 34.73], [-6.55, 4.97, 33.07], [-2.41, 7.86, 31.39], [-1.13, 6.56, 54.64], [-1.66, 4.75, 52.96], [-1.13, 6.56, 51.29], [-1.64, 4.72, 47.99], [-1.11, 6.53, 46.31], [-1.64, 4.72, 44.63], [-1.12, 6.55, 41.36], [-1.65, 4.74, 39.68], [-1.12, 6.55, 38.0], [-1.62, 4.7, 34.69], [-1.09, 6.53, 33.04], [-1.62, 4.73, 31.34], [-4.25, 7.34, 54.64], [-4.78, 5.53, 52.96], [-4.25, 7.34, 51.29], [-4.76, 5.5, 47.99], [-4.23, 7.31, 46.31], [-4.76, 5.5, 44.63], [-4.24, 7.33, 41.36], [-4.77, 5.52, 39.68], [-4.24, 7.33, 38.0], [-4.71, 5.48, 34.72], [-4.2, 7.31, 33.06], [-4.76, 5.51, 31.37], [-3.47, 4.22, 54.64], [0.68, 7.09, 52.96], [-3.47, 4.22, 51.29], [0.7, 7.06, 47.99], [-3.45, 4.19, 46.31], [0.7, 7.06, 44.63], [-3.46, 4.21, 41.36], [0.69, 7.08, 39.68], [-3.46, 4.21, 38.0], [0.73, 7.05, 34.69], [-3.43, 4.18, 33.01], [0.69, 7.06, 31.34], [1.99, 5.78, 54.64], [1.46, 3.97, 52.96], [1.99, 5.78, 51.29], [1.48, 3.94, 47.99], [2.01, 5.75, 46.31], [1.48, 3.94, 44.63], [2.0, 5.77, 41.36], [1.47, 3.96, 39.68], [2.0, 5.77, 38.0], [1.5, 3.95, 34.68], [2.03, 5.76, 33.01], [1.5, 3.95, 31.34], [-0.35, 3.44, 54.64], [-0.88, 1.63, 52.96], [-0.35, 3.44, 51.29], [-0.86, 1.6, 47.99], [-0.33, 3.41, 46.31], [-0.86, 1.6, 44.63], [-0.34, 3.43, 41.36], [-0.87, 1.62, 39.68], [-0.34, 3.43, 38.0], [-0.84, 1.6, 34.69], [-0.31, 3.4, 33.01], [-0.82, 1.59, 31.34], [-13.61, 9.68, 54.64], [-9.46, 12.55, 52.96], [-13.61, 9.67, 51.29], [-9.43, 12.52, 47.99], [-13.58, 9.64, 46.31], [-9.43, 12.52, 44.63], [-13.6, 9.66, 41.36], [-9.45, 12.53, 39.68], [-13.6, 9.67, 38.0], [-9.43, 12.51, 34.7], [-13.56, 9.64, 33.04], [-9.41, 12.5, 31.36], [-8.15, 11.24, 54.64], [-8.68, 9.43, 52.96], [-8.15, 11.23, 51.29], [-8.65, 9.4, 47.99], [-8.13, 11.2, 46.31], [-8.65, 9.4, 44.63], [-8.14, 11.22, 41.36], [-8.67, 9.42, 39.68], [-8.14, 11.22, 38.0], [-8.63, 9.4, 34.73], [-8.1, 11.21, 33.05], [-8.63, 9.39, 31.39], [-11.27, 12.02, 54.64], [-11.8, 10.21, 52.96], [-11.27, 12.01, 51.29], [-11.77, 10.18, 47.99], [-11.24, 11.98, 46.31], [-11.77, 10.18, 44.63], [-11.26, 12.0, 41.36], [-11.79, 10.2, 39.68], [-11.26, 12.0, 38.0], [-11.76, 10.19, 34.71], [-11.23, 11.98, 33.01], [-11.74, 10.15, 31.36], [-10.49, 8.9, 54.64], [-6.34, 11.77, 52.96], [-10.49, 8.9, 51.29], [-6.31, 11.74, 47.99], [-10.46, 8.86, 46.31], [-6.32, 11.74, 44.63], [-10.48, 8.88, 41.36], [-6.33, 11.75, 39.68], [-10.48, 8.89, 38.0], [-6.31, 11.74, 34.75], [-10.45, 8.86, 33.07], [-6.27, 11.72, 31.42]], "relaxed_positions_A": [[-9.36, 9.36, 6.8], [-7.02, 11.7, 7.04], [-11.7, 9.35, 9.33], [-9.36, 7.02, 9.33], [-9.36, 9.36, 9.27], [-7.02, 11.7, 11.6], [-9.36, 9.36, 12.02], [-7.02, 11.7, 14.77], [-9.36, 9.36, 15.19], [-9.36, 7.02, 17.46], [-11.7, 9.36, 17.46], [-7.02, 11.7, 17.46], [-9.36, 9.36, 19.72], [-7.02, 11.7, 20.14], [-9.36, 9.36, 22.9], [-7.02, 11.7, 23.32], [-7.02, 9.36, 25.6], [-9.37, 11.71, 25.59], [-9.36, 9.36, 25.67], [-7.04, 11.71, 27.85], [-9.36, 9.37, 28.19], [-4.68, 4.68, 6.8], [-2.34, 7.02, 7.04], [-2.34, 9.35, 9.33], [0.0, 7.02, 9.33], [-4.68, 4.68, 9.27], [-2.34, 7.02, 11.6], [-4.68, 4.68, 12.02], [-2.34, 7.02, 14.77], [-4.68, 4.68, 15.19], [0.0, 7.02, 17.46], [-2.34, 9.36, 17.46], [-2.34, 7.02, 17.46], [-4.68, 4.68, 19.72], [-2.34, 7.02, 20.14], [-4.68, 4.68, 22.9], [-2.34, 7.02, 23.32], [-2.33, 4.67, 25.6], [-4.68, 7.02, 25.61], [-4.68, 4.68, 25.68], [-2.33, 7.0, 27.86], [-4.67, 4.68, 28.2], [-4.68, 9.36, 6.8], [-7.02, 7.02, 7.04], [-7.02, 9.35, 9.33], [-4.68, 7.02, 9.33], [-4.68, 9.36, 9.27], [-7.02, 7.02, 11.6], [-4.68, 9.36, 12.02], [-7.02, 7.02, 14.77], [-4.68, 9.36, 15.19], [-4.68, 7.02, 17.46], [-7.02, 9.36, 17.46], [-7.02, 7.02, 17.46], [-4.68, 9.36, 19.72], [-7.02, 7.02, 20.14], [-4.68, 9.36, 22.9], [-7.02, 7.02, 23.32], [-2.34, 9.36, 25.62], [-9.36, 7.02, 25.61], [-4.68, 9.36, 25.69], [-7.02, 7.02, 27.86], [-4.7, 9.35, 28.21], [-9.36, 14.04, 6.8], [2.34, 2.34, 7.04], [2.34, 4.68, 9.33], [-9.36, 11.7, 9.33], [-9.36, 14.04, 9.27], [2.34, 2.34, 11.6], [-9.36, 14.04, 12.02], [2.34, 2.34, 14.77], [-9.36, 14.04, 15.19], [-9.36, 11.7, 17.46], [2.34, 4.68, 17.46], [2.34, 2.34, 17.46], [-9.36, 14.04, 19.72], [2.34, 2.34, 20.14], [-14.04, 9.36, 22.9], [-11.7, 11.7, 23.32], [-11.71, 9.36, 25.6], [0.0, 2.33, 25.6], [-0.0, 0.0, 25.55], [2.34, 2.35, 27.86], [-0.0, 0.0, 28.36], [0.0, 4.68, 6.8], [-2.34, 2.34, 7.04], [-2.34, 4.68, 9.33], [0.0, 2.34, 9.33], [-0.0, 4.68, 9.27], [-2.34, 2.34, 11.6], [0.0, 4.68, 12.02], [-2.34, 2.34, 14.77], [0.0, 4.68, 15.19], [0.0, 2.34, 17.46], [-2.34, 4.68, 17.46], [-2.34, 2.34, 17.46], [0.0, 4.68, 19.72], [-2.34, 2.34, 20.14], [0.0, 4.68, 22.9], [-2.34, 2.34, 23.32], [2.35, 4.68, 25.6], [0.0, 7.01, 25.61], [0.0, 4.68, 25.63], [-2.33, 2.33, 27.87], [0.0, 4.67, 28.26], [-4.98, 10.43, 54.63], [-5.51, 8.62, 52.95], [-4.99, 10.43, 51.28], [-5.49, 8.59, 47.98], [-4.96, 10.4, 46.3], [-5.49, 8.59, 44.62], [-4.98, 10.42, 41.35], [-5.51, 8.61, 39.67], [-4.98, 10.42, 37.99], [-5.52, 8.6, 34.68], [-4.98, 10.43, 33.04], [-5.5, 8.63, 31.32], [-7.32, 8.09, 54.63], [-7.85, 6.28, 52.95], [-7.32, 8.09, 51.28], [-7.83, 6.25, 47.98], [-7.3, 8.06, 46.3], [-7.83, 6.25, 44.62], [-7.32, 8.08, 41.35], [-7.85, 6.27, 39.67], [-7.32, 8.08, 37.99], [-7.85, 6.29, 34.7], [-7.32, 8.07, 32.99], [-7.87, 6.26, 31.34], [-6.54, 4.97, 54.63], [-2.4, 7.84, 52.95], [-6.54, 4.97, 51.28], [-2.37, 7.81, 47.98], [-6.52, 4.94, 46.3], [-2.37, 7.81, 44.62], [-6.54, 4.96, 41.35], [-2.39, 7.83, 39.67], [-6.54, 4.96, 37.99], [-2.39, 7.83, 34.69], [-6.55, 4.96, 33.02], [-2.39, 7.85, 31.33], [-1.08, 6.53, 54.63], [-1.62, 4.72, 52.95], [-1.09, 6.53, 51.28], [-1.59, 4.69, 47.98], [-1.06, 6.5, 46.3], [-1.59, 4.69, 44.62], [-1.08, 6.52, 41.35], [-1.61, 4.71, 39.67], [-1.08, 6.52, 37.99], [-1.61, 4.71, 34.66], [-1.09, 6.53, 33.0], [-1.61, 4.73, 31.29], [-4.2, 7.31, 54.63], [-4.73, 5.5, 52.95], [-4.21, 7.31, 51.28], [-4.71, 5.47, 47.98], [-4.18, 7.28, 46.3], [-4.71, 5.47, 44.62], [-4.2, 7.3, 41.35], [-4.73, 5.49, 39.67], [-4.2, 7.3, 37.99], [-4.72, 5.49, 34.67], [-4.19, 7.31, 33.0], [-4.75, 5.5, 31.31], [-3.42, 4.19, 54.63], [0.72, 7.06, 52.95], [-3.43, 4.19, 51.28], [0.75, 7.03, 47.98], [-3.4, 4.16, 46.3], [0.75, 7.03, 44.62], [-3.42, 4.18, 41.35], [0.73, 7.05, 39.67], [-3.42, 4.18, 37.99], [0.73, 7.05, 34.66], [-3.42, 4.18, 32.97], [0.71, 7.05, 31.29], [2.04, 5.75, 54.63], [1.5, 3.94, 52.95], [2.03, 5.75, 51.28], [1.53, 3.91, 47.98], [2.06, 5.72, 46.3], [1.53, 3.91, 44.62], [2.04, 5.74, 41.35], [1.51, 3.93, 39.67], [2.04, 5.74, 37.99], [1.5, 3.94, 34.64], [2.03, 5.75, 32.97], [1.5, 3.95, 31.28], [-0.3, 3.41, 54.63], [-0.84, 1.6, 52.95], [-0.31, 3.41, 51.28], [-0.81, 1.57, 47.98], [-0.28, 3.38, 46.3], [-0.81, 1.57, 44.62], [-0.3, 3.4, 41.35], [-0.83, 1.59, 39.67], [-0.3, 3.4, 37.99], [-0.84, 1.6, 34.65], [-0.3, 3.4, 32.97], [-0.83, 1.59, 31.29], [-13.56, 9.65, 54.63], [-9.41, 12.52, 52.95], [-13.56, 9.65, 51.28], [-9.39, 12.49, 47.98], [-13.54, 9.62, 46.3], [-9.39, 12.49, 44.62], [-13.55, 9.64, 41.35], [-9.41, 12.51, 39.67], [-13.56, 9.64, 37.99], [-9.43, 12.51, 34.65], [-13.56, 9.64, 32.99], [-9.41, 12.52, 31.29], [-8.1, 11.21, 54.63], [-8.63, 9.4, 52.95], [-8.1, 11.21, 51.28], [-8.61, 9.37, 47.98], [-8.08, 11.18, 46.3], [-8.61, 9.37, 44.62], [-8.1, 11.2, 41.35], [-8.63, 9.39, 39.67], [-8.1, 11.2, 37.99], [-8.63, 9.4, 34.67], [-8.09, 11.21, 32.98], [-8.64, 9.39, 31.31], [-11.22, 11.99, 54.63], [-11.75, 10.18, 52.95], [-11.22, 11.99, 51.28], [-11.73, 10.15, 47.98], [-11.2, 11.96, 46.3], [-11.73, 10.15, 44.62], [-11.22, 11.98, 41.35], [-11.75, 10.17, 39.67], [-11.22, 11.98, 37.99], [-11.76, 10.19, 34.67], [-11.23, 11.98, 32.96], [-11.75, 10.16, 31.3], [-10.44, 8.87, 54.63], [-6.29, 11.74, 52.95], [-10.44, 8.87, 51.28], [-6.27, 11.71, 47.98], [-10.42, 8.84, 46.3], [-6.27, 11.71, 44.62], [-10.44, 8.86, 41.35], [-6.29, 11.73, 39.67], [-10.44, 8.86, 37.99], [-6.31, 11.74, 34.7], [-10.45, 8.86, 33.01], [-6.27, 11.73, 31.34]], "largest_force_eV_per_A": 0.038}, "run_times": ["structure search with the learned potential PET-MAD and D3 (249 atoms): 188 s on 16 vCPUs (Intel Xeon).", "r²SCAN+rVV10 potentials and edges of a bulk crystal in our DFT code, 2 runs (6 to 7 atoms): 5 to 9 s each on 16 vCPUs (AMD EPYC).", "HSE06 band edges of a bulk crystal in our DFT code, 2 runs (6 to 7 atoms): 9 s each on 16 vCPUs (AMD EPYC).", "r²SCAN+rVV10 relaxation of a slab in our DFT code (249 atoms): 2,712 s on 60 vCPUs (Intel Xeon).", "r²SCAN+rVV10 single point of a slab in our DFT code (249 atoms): 742 s on 60 vCPUs (Intel Xeon).", "r²SCAN+rVV10 relaxation of a slab in our DFT code, 2 runs (105 to 144 atoms): 57 to 554 s each on 16 vCPUs (AMD EPYC).", "r²SCAN+rVV10 single point of a slab in our DFT code, 2 runs (105 to 144 atoms): 75 to 261 s each on 16 vCPUs (AMD EPYC)."]}